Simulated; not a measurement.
{"film": "amorphous In–Ga–Zn oxide (In:Ga:Zn = 1:1:2)", "defect": "an oxygen vacancy", "series": "Oxygen vacancies in amorphous In–Ga–Zn oxide (In:Ga:Zn = 1:1:2), from site to site", "method": "Plane-wave PAW DFT in our DFT code, at the one k-point (¼, ¼, ¼) and at the film's own fixed lattice. r²SCAN found the structures, with the middle of a smooth cutoff at 330 eV in the searches and then at 540 eV. HSE06, DD-PBE0 and HISS are single points at those structures, at 510 eV. DD-PBE0 has 1/ε∞ = 0.28 of exact exchange, by the film's calculated ε∞, and HISS is a double range-separated hybrid. An even number of electrons was relaxed without spin, and then tested for a lower magnetic state in r²SCAN, but in the hybrids only at saddles with a narrow gap. \"HSE06, relaxed\" is no single point, but has each structure converged again in HSE06. At each charge DFT relaxed starting structures about the site, and for a full shell that stayed there a learned potential proposed more. The lowest form at the site was taken, which needn't be the lowest in the cell. Where hops were searched, it then settled, step by step, into any lower minimum that it reaches with its electrons kept, either over less than 0.2 eV or, if that minimum is no hop away, by a way no higher than its lowest hop. Values are for the settled form unless they say otherwise. A vacancy lies at that O site of the perfect film which is left over when all O are matched to those by the least movement, so it can move while trapped electrons stay on some of the same metals. An ionised one often settles at another site, and its main level then includes that move. Annealing, which wasn't done, would let an ionised one find lower sites and the glass close up further about it, and so raise its levels. A hop moves an O or H by over 1.5 Å to another site, or changes what an H is bonded to. It keeps any trapped electrons at every minimum and saddle on its way, and in r²SCAN has a barrier back of at least 0.15 eV. Its barrier is r²SCAN's highest saddle over the start, with no zero-point energy or correction for images. Where it has several, those within 0.1 eV of that one were tested too, and some lower ones, as where its prefactor is large. Its rate adds the waiting time over any of them that lengthens the wait by a quarter or more in some method. An untested one may still be the slowest. A rate is along that one way, and counts no time in any minimum but the start. A hop's end may fall further. A single hop may be undone, so these aren't the activation energies of diffusion. Climbing-image nudged elastic bands (NEBs) ran towards the likeliest neighbouring minima. A saddle was sought at each hump, and any that converged was relaxed down both sides, until saddles, or NEBs with no hump, joined the two ends, or a few rounds had run. The lowest hops found are given, with each sort of end in turn. Rates are from harmonic transition-state theory with quantum modes and no thermal expansion, times Skodje and Truhlar's tunnelling factor for a parabolic barrier. A prefactor is one saddle's rate divided by exp(−barrier/kT), so it includes the zero-point energy, which the barrier leaves out. Every method's rate has r²SCAN's prefactor, in which any other mode within 15 cm⁻¹ of zero counts as 15. The modes are the whole cell's, at the lower cutoff. Structures and charges are r²SCAN's. In, Ga and Zn count as bonded to O within 2.65, 2.35 and 2.5 Å, and to H within 2.45, 2.2 and 2.25. A bond to O is broken or made if it passes that by 0.15 Å on both sides. Coordinates are in Å from the O, the vacant site, the H or the middle of two H.", "film's_making": "The film is modelled by 8 cubic, periodic and stoichiometric cells of 162 atoms, with no surface and no hydrogen of their own. A learned potential cooled each from a melt, at 30 K/ps from 1,900 to 700 K, at no pressure. Most compositions were cooled more slowly, but those like this one then tend to crystallise. r²SCAN relaxed the cells to zero pressure, though a cube keeps a shear stress of about 1 GPa, and aged them: it put a vacancy (neutral, and +2) or a proton at each O, or a hydride beside each metal atom, relaxed, undid that and relaxed again, and kept any form that was over 0.04 eV lower with no O–O or metal–metal bond. A wider search can still find lower ones. A sputtered or ALD film isn't made so, and its structure may differ.", "known_errors": "At 34 sites r²SCAN's search was repeated with twice the effort and another seed. Of their 50 lowest barriers, 37 stayed within 0.05 eV. The rest moved by a median of 24%, and three several-fold, mostly as the defect began in another form. At the full cutoff and with opposite finite differences, 12 hops' r²SCAN prefactors moved by 0.08 of a decade (root mean square; 20%), but the harmonic approximation itself wasn't tested. Converged again in cells eight times as large, in r²SCAN at the lower cutoff, 61 barriers moved by 0.10 eV (root mean square; 12% of their mean), and most where the defect rearranges the film widely. Nine more had saddles whose filled level lay over r²SCAN's conduction edge or within 0.3 eV of it, and at least four of those ionised. Even with their electrons kept at the defect, the nine fell by 25% on average (17% in HSE06 at those structures), and two by over 75%. At the same structures, 31 r²SCAN barriers differed in VASP by 0.05 eV (root mean square; 6%). Against the RPA at the same structures, 36 barriers of defects with H were on average 12% lower in r²SCAN, and 7 to 8% in HSE06 and DD-PBE0, while HISS's scattered by 12%. For 24 of bare vacancies, the root mean square difference was 5% in HSE06 and DD-PBE0, 10% in r²SCAN and 14% in HISS. ", "lab_check": "We found no measured barrier or rate that is known to be this defect's, so these values are unchecked. Models of films' anneals and transistors' drift that were built on like calculations have missed their tests against measurements.", "cell": {"atoms": "In18 Ga18 Zn36 O90", "side_Å": 12.83, "film's_density_g/cm³": 5.67}, "site": "cell 5, site 79 (In2GaZn), an O that was chosen at random, apart from its cell's others", "charges": [{"charge": "+2", "start": {"vacant_O_site_in_the_perfect_film": {"its_metals_(and_how_many_O_each_has)": "Ga at 1.88 Å (4 O), Zn at 2.06 Å (4 O), In at 2.15 Å (6 O), In at 2.44 Å (6 O)", "Bader_charge_e": -1.31, "electron's_potential_energy_over_the_mean_at_O_eV": -0.23}}, "search": "12 relaxations at neighbouring places, 26 NEBs and 35 saddles", "hops": [{"hop": "the vacancy moves", "saddles_on_the_way": 1, "film's_change": {"furthest_move": "O by 3.09 Å", "move_over_0.5_Å": "5 O, 2 Zn and 1 Ga", "bonds_broken": "4 Zn–O", "bonds_made": "2 In–O and 3 Zn–O"}, "saddle": {"its_unstable_mode_moves_most": "O", "moving_O's_metals": "Ga at 1.83 Å (4 O), Zn at 2.08 Å (4 O)", "atoms_within_3.5_Å_of_the_moving_O_xyz": "O 0.00 0.00 0.00; Ga 1.17 1.34 0.44; Zn -1.13 0.70 1.60; Zn -0.24 -0.15 -2.62; O -0.01 2.25 1.58; In -0.33 -2.78 -0.40; O -0.85 -1.88 -2.13; O 1.81 -2.42 -0.40; O -2.80 -0.10 1.22; O 2.76 0.69 1.17; O 1.87 2.86 -0.46", "imaginary_wavenumber_cm⁻¹": 116}, "end": {"metals_about_the_emptied_site": "Zn4"}, "end_over_the_start_eV": {"r²SCAN": -0.69, "HSE06": -0.69, "DD-PBE0": -0.71, "HISS": -0.75, "HSE06, relaxed": -0.73}, "barrier_eV": {"r²SCAN": 0.88, "HSE06": 0.93, "DD-PBE0": 0.96, "HISS": 1.09, "HSE06, relaxed": 0.92}, "barrier's_range_across_methods": {"eV": 0.21, "percent_of_their_mean": 22}, "zero-point_change_eV": -0.05, "rates": {"100 °C": {"prefactor_THz": 95.0, "log10_of_the_rate_per_second": {"r²SCAN": 2.1, "HSE06": 1.4, "DD-PBE0": 1.1, "HISS": -0.7, "HSE06, relaxed": 1.5}, "range_in_decades": 2.9}, "250 °C": {"prefactor_THz": 80.0, "log10_of_the_rate_per_second": {"r²SCAN": 5.5, "HSE06": 4.9, "DD-PBE0": 4.7, "HISS": 3.4, "HSE06, relaxed": 5.0}, "range_in_decades": 2.1}, "400 °C": {"prefactor_THz": 75.0, "log10_of_the_rate_per_second": {"r²SCAN": 7.3, "HSE06": 6.9, "DD-PBE0": 6.7, "HISS": 5.7, "HSE06, relaxed": 7.0}, "range_in_decades": 1.6}}}, {"hop": "the vacancy moves", "saddles_on_the_way": 1, "film's_change": {"furthest_move": "O by 2.16 Å", "move_over_0.5_Å": "2 O, 1 Ga and 1 Zn", "bonds_broken": "1 In–O, 1 Ga–O and 3 Zn–O", "bonds_made": "1 In–O, 1 Ga–O and 1 Zn–O"}, "saddle": {"its_unstable_mode_moves_most": "O", "moving_O's_metals": "Zn at 1.98 Å (4 O), Zn at 2.09 Å (5 O), In at 2.15 Å (5 O)", "atoms_within_3.5_Å_of_the_moving_O_xyz": "O 0.00 0.00 0.00; Zn 0.75 0.16 -1.82; Zn 1.89 0.58 0.68; In -1.80 -1.17 -0.16; Ga -0.45 2.65 0.54; O 2.41 0.85 -1.15; O -0.82 -2.16 1.61; In 0.81 -2.69 0.28; O -2.31 -0.21 -1.87; O 1.23 0.00 2.73; O 1.20 2.49 1.27; In -0.71 -0.56 3.01; O -0.85 -2.93 -1.02; Zn -1.67 1.53 -2.31; O -1.02 2.87 -1.12", "imaginary_wavenumber_cm⁻¹": 147}, "end": {"metals_about_the_emptied_site": "In2Zn2"}, "end_over_the_start_eV": {"r²SCAN": 0.0, "HSE06": 0.04, "DD-PBE0": 0.06, "HISS": 0.07, "HSE06, relaxed": 0.04}, "barrier_eV": {"r²SCAN": 0.93, "HSE06": 1.03, "DD-PBE0": 1.07, "HISS": 1.17, "HSE06, relaxed": 1.03}, "barrier's_range_across_methods": {"eV": 0.25, "percent_of_their_mean": 24}, "zero-point_change_eV": -0.04, "rates": {"100 °C": {"prefactor_THz": 26.0, "log10_of_the_rate_per_second": {"r²SCAN": 0.9, "HSE06": -0.5, "DD-PBE0": -1.0, "HISS": -2.4, "HSE06, relaxed": -0.5}, "range_in_decades": 3.4}, "250 °C": {"prefactor_THz": 22.0, "log10_of_the_rate_per_second": {"r²SCAN": 4.4, "HSE06": 3.4, "DD-PBE0": 3.0, "HISS": 2.0, "HSE06, relaxed": 3.4}, "range_in_decades": 2.4}, "400 °C": {"prefactor_THz": 21.0, "log10_of_the_rate_per_second": {"r²SCAN": 6.4, "HSE06": 5.6, "DD-PBE0": 5.3, "HISS": 4.5, "HSE06, relaxed": 5.6}, "range_in_decades": 1.9}}}, {"hop": "the vacancy moves", "saddles_on_the_way": 1, "film's_change": {"furthest_move": "O by 1.85 Å", "move_over_0.5_Å": "4 O, 1 In and 2 Zn", "bonds_broken": "2 In–O and 3 Zn–O", "bonds_made": "3 In–O and 2 Zn–O"}, "saddle": {"its_unstable_mode_moves_most": "O", "moving_O's_metals": "Zn at 1.81 Å (3 O), Ga at 1.82 Å (4 O)", "atoms_within_3.5_Å_of_the_moving_O_xyz": "O 0.00 0.00 0.00; Zn 0.50 1.42 1.01; Ga -0.85 -1.42 0.75; O -0.51 -2.73 -0.51; O 0.25 -1.66 2.32; In 1.41 -2.37 -1.19; O -2.61 -1.41 1.27; O 1.83 2.69 0.67; O -0.25 1.79 2.82; O 1.01 -1.46 -2.94", "imaginary_wavenumber_cm⁻¹": 81}, "end": {"metals_about_the_emptied_site": "InGaZn2"}, "end_over_the_start_eV": {"r²SCAN": 0.74, "HSE06": 0.8, "DD-PBE0": 0.8, "HISS": 0.85, "HSE06, relaxed": 0.8}, "barrier_eV": {"r²SCAN": 1.06, "HSE06": 1.13, "DD-PBE0": 1.14, "HISS": 1.23, "HSE06, relaxed": 1.13}, "barrier's_range_across_methods": {"eV": 0.17, "percent_of_their_mean": 15}, "zero-point_change_eV": -0.03, "rates": {"100 °C": {"prefactor_THz": 39.0, "log10_of_the_rate_per_second": {"r²SCAN": -0.7, "HSE06": -1.6, "DD-PBE0": -1.9, "HISS": -3.0, "HSE06, relaxed": -1.6}, "range_in_decades": 2.3}, "250 °C": {"prefactor_THz": 38.0, "log10_of_the_rate_per_second": {"r²SCAN": 3.4, "HSE06": 2.7, "DD-PBE0": 2.6, "HISS": 1.7, "HSE06, relaxed": 2.7}, "range_in_decades": 1.6}, "400 °C": {"prefactor_THz": 38.0, "log10_of_the_rate_per_second": {"r²SCAN": 5.6, "HSE06": 5.1, "DD-PBE0": 5.0, "HISS": 4.4, "HSE06, relaxed": 5.2}, "range_in_decades": 1.3}}}]}, {"charge": "0", "start": {"vacant_O_site_in_the_perfect_film": {"its_metals_(and_how_many_O_each_has)": "Ga at 1.88 Å (4 O), Zn at 2.06 Å (4 O), In at 2.15 Å (6 O), In at 2.44 Å (6 O)", "Bader_charge_e": -1.31, "electron's_potential_energy_over_the_mean_at_O_eV": -0.23}, "trapped_electrons": {"of_the_highest_filled_level": "Ga with 3 O has 20% (and gains 0.73 e), In with 5 O has 11% (and gains 0.35 e), Zn with 3 O has 6% (and gains 0.13 e)", "closest_of_those_metals": "Ga–Zn at 2.56 Å, against 2.63 in the perfect film"}}, "search": "13 relaxations at neighbouring places, 16 NEBs and 15 saddles", "ionising": "It can give electrons to the conduction band. In r²SCAN the lowest such way found has its top 0.73 eV over the start. That is only an upper bound, and has no rate, since the band lies well over its true edge at this k-point. That way is lower than any hop that was found at this charge, so in r²SCAN it would probably ionise first.", "hops": [{"hop": "the vacancy moves", "saddles_on_the_way": 1, "film's_change": {"furthest_move": "O by 2.76 Å", "move_over_0.5_Å": "2 O, 3 Zn and 1 Ga", "bonds_broken": "1 In–O and 3 Zn–O", "bonds_made": "1 In–O, 1 Ga–O and 2 Zn–O"}, "saddle": {"its_unstable_mode_moves_most": "O", "moving_O's_metals": "Zn at 1.85 Å (3 O), Ga at 1.86 Å (4 O), Zn at 2.08 Å (4 O)", "atoms_within_3.5_Å_of_the_moving_O_xyz": "O 0.00 0.00 0.00; Zn -1.76 -0.35 0.47; Ga 0.75 -0.97 -1.40; Zn 1.21 1.21 1.19; O 2.52 -0.67 -0.79; In -1.38 2.44 -0.79; O 0.05 -0.22 -2.92; O -0.02 1.44 2.67; O -2.76 -1.42 -0.75; O 2.33 0.06 2.35; O 2.41 2.30 0.18; O -2.60 0.08 2.15; Zn 2.89 1.17 -1.46; O 0.87 -2.80 -1.90", "imaginary_wavenumber_cm⁻¹": 142}, "end": {"trapped_electrons": {"of_the_highest_filled_level": "In with 4 O has 24% (and gains 0.71 e), Zn with 3 O has 20% (and gains 0.38 e)", "closest_of_those_metals": "In–Zn at 2.64 Å, against 3.33 in the perfect film"}, "metals_about_the_emptied_site": "InGaZn"}, "end_over_the_start_eV": {"r²SCAN": -0.75, "HSE06": -0.8, "DD-PBE0": -0.83, "HISS": -0.96, "HSE06, relaxed": -0.81}, "barrier_eV": {"r²SCAN": 1.09, "HSE06": 1.35, "DD-PBE0": 1.51, "HISS": 1.73, "HSE06, relaxed": 1.35}, "barrier's_range_across_methods": {"eV": 0.64, "percent_of_their_mean": 46}, "zero-point_change_eV": -0.02, "rates": {"100 °C": {"prefactor_THz": 67.0, "log10_of_the_rate_per_second": {"DD-PBE0": -6.5}}, "250 °C": {"prefactor_THz": 69.0, "log10_of_the_rate_per_second": {"DD-PBE0": -0.7}}, "400 °C": {"prefactor_THz": 71.0, "log10_of_the_rate_per_second": {"DD-PBE0": 2.6}}}, "notes": ["At the saddle, in r²SCAN, HSE06, HISS and relaxed HSE06, the highest filled level lies over the conduction edge or within 0.3 eV of it, so in a larger cell the band may take its electrons.", "At the saddle, the program warns of gap_may_close in HSE06, DD-PBE0, HISS and relaxed HSE06."]}, {"hop": "the vacancy moves", "saddles_on_the_way": 3, "at_the_highest": "a rearrangement on the way", "film's_change": {"furthest_move": "O by 3.10 Å", "move_over_0.5_Å": "2 O and 2 Zn", "bonds_broken": "2 In–O and 3 Zn–O", "bonds_made": "1 Ga–O and 4 Zn–O"}, "saddle": {"its_unstable_mode_moves_most": "O", "moving_O's_metals": "Zn at 2.04 Å (4 O), Zn at 2.09 Å (4 O), In at 2.18 Å (5 O), In at 2.23 Å (5 O)", "atoms_within_3.5_Å_of_the_moving_O_xyz": "O 0.00 0.00 0.00; Zn -1.16 1.10 -1.27; Zn -1.91 -0.28 0.78; In 0.56 -1.89 -0.93; In 1.04 1.11 1.64; O -1.88 -1.82 -0.51; Zn 0.86 -1.76 2.09; O -2.25 1.80 0.24; O 2.58 -1.46 -1.17; O 0.48 3.07 0.89; O 0.48 -3.13 0.77; O -0.12 2.47 -2.16; O 2.85 1.56 0.69; O -0.52 1.32 3.06; O -2.36 0.24 -2.57", "imaginary_wavenumber_cm⁻¹": 110}, "end": {"trapped_electrons": {"of_the_highest_filled_level": "Zn with 3 O has 20% (and gains 0.49 e), In with 4 O has 20% (and gains 0.65 e)", "closest_of_those_metals": "Zn–In at 2.59 Å, against 3.25 in the perfect film"}, "metals_about_the_emptied_site": "In2Zn2"}, "end_over_the_start_eV": {"r²SCAN": -0.52, "HSE06": -0.54, "DD-PBE0": -0.54, "HISS": -0.52, "HSE06, relaxed": -0.55}, "barrier_eV": {"r²SCAN": 1.26, "HSE06": 1.52, "DD-PBE0": 1.66, "HISS": 1.91, "HSE06, relaxed": 1.52}, "barrier's_range_across_methods": {"eV": 0.65, "percent_of_their_mean": 41}, "zero-point_change_eV": -0.06, "rates": {"100 °C": {"prefactor_THz": 250.0, "log10_of_the_rate_per_second": {"DD-PBE0": -8.0}}, "250 °C": {"prefactor_THz": 200.0, "log10_of_the_rate_per_second": {"DD-PBE0": -1.7}}, "400 °C": {"prefactor_THz": 180.0, "log10_of_the_rate_per_second": {"DD-PBE0": 1.9}}}, "notes": ["At the saddle, in r²SCAN, HSE06, HISS and relaxed HSE06, the highest filled level lies over the conduction edge or within 0.3 eV of it, so in a larger cell the band may take its electrons.", "At the saddle, in DD-PBE0 and HISS, two electrons are unpaired, though the structure was found without spin.", "At the saddle, the program warns of gap_may_close in HSE06."]}]}], "note_on_the_runs": "A run of rough relaxations has up to four, with the time of all and the steps of the longest.", "run_times": ["rough r²SCAN relaxations of a search, in our DFT code, 7 runs (161 atoms): 92 to 402 s each on 8 vCPUs (AMD EPYC).", "rough r²SCAN bands, with their saddles and descents, in our DFT code, 42 runs (161 atoms): 125 to 1,544 s each on 8 vCPUs (AMD EPYC, Intel Xeon).", "r²SCAN saddle search and single point, in our DFT code, 5 runs (161 atoms): 254 to 422 s each on 8 vCPUs (AMD EPYC, Intel Xeon).", "single points in HSE06, DD-PBE0, HISS, with the search for lower states, in our DFT code, 8 runs (161 atoms): 37 to 249 s each on one H200.", "HSE06 saddle search and single point, in our DFT code, 4 runs (161 atoms): 24 to 37 s each on one H200.", "r²SCAN relaxation and single point, in our DFT code, 6 runs (161 atoms): 139 to 306 s each on 8 vCPUs (AMD EPYC).", "HSE06 relaxation and single point, in our DFT code, 4 runs (161 atoms): 21 to 24 s each on one H200.", "the whole cell's rough r²SCAN force constants, by finite differences, in our DFT code, 6 runs (161 atoms): 141 to 188 s each on one H200.", "single points in HSE06, DD-PBE0, HISS, with the search for lower states, in our DFT code, 2 runs (161 atoms): 40 to 173 s each on one H100.", "HSE06 saddle search and single point, in our DFT code (161 atoms): 33 s on one H100.", "HSE06 relaxation and single point, in our DFT code (161 atoms): 29 s on one H100.", "the whole cell's rough r²SCAN force constants, by finite differences, in our DFT code (161 atoms): 172 s on one H100."]}